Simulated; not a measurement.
{"subject": "Segregation of O to the Σ9 (221)[1-10] symmetric tilt boundary of Ir (fcc)", "series": ["Guests at the Σ9 (221)[1-10] symmetric tilt boundary of Ir (fcc), in which the guest changes", "O at the grain boundaries of Ir (fcc), in which the boundary changes", "O at the Σ9 (221)[1-10] symmetric tilt boundary of fcc metals, in which the host changes"], "method": "Plane-wave PAW r²SCAN, at a cutoff of 570 eV, with no spin–orbit coupling, zero-point energy or entropy. The periodic cell has 152 sites and one guest for every 0.89 nm² of the boundary, 9.8 Å from its images. Its size is fixed, and its second boundary, whose atoms are held, is 12.5 Å away. The learned potential PET-MAD proposed forms at the boundary from 56 starts. r²SCAN relaxed 7 of those forms, mostly the likeliest to be lowest. The perfect crystal, in a cell of 108 sites, was searched likewise. The starts had the guest both on sites and in holes, and an atom that it replaces goes to the perfect crystal. A guest beside a vacancy wasn't tried, and a large one may lie lower there. Relaxations ran to 0.015 eV/Å, looser than the program's default, on 4 k-points with a Gaussian smearing of 0.25 eV. Each energy is a single point on 28 k-points, at a smearing of 0.15 eV, with a search for lower electronic states, extrapolated to no smearing. In those the program solves a few k-points and interpolates to the rest, which isn't its default, and the search's trials take a coarser mesh. The other cells' meshes are about as dense. The other methods are such single points on r²SCAN's lowest structures, scaled to their own volume of Ir: PBEsol (510 eV, lengths × 0.9959) and RPBE (510 eV, lengths × 1.011). Neighbours are an element's atoms up to 1.25 times as far as its nearest. A segregation energy is a form's energy less that of the guest's lowest form in the perfect crystal, so a negative one means that the boundary binds it. Whether the guest would dissolve or precipitate isn't tested.", "known_errors": "In our tests on 14 cases in metals, twice the area moved the lowest segregation energy by 0.04 eV on average (6% of the mean size, and at most 0.20 eV), and the change in the work of separation by 0.05 eV on average (5% of the mean size, and at most 0.39 eV). Harder searches on other potentials found a form over 0.05 eV lower, in the bulk or at the boundary, in none of 40 random cases, and on the faces in 1 of 40.", "lab_check": "This sort missed its lab check, of segregation energies in metals. Differences between guests' enthalpies in one metal were off by 0.43 eV, or 139% of their measured size. The median of three of our higher-energy boundaries stood for a polycrystal. Ours is the lowest site's energy at 0 K, while a measurement is made hot, and averages over many sites.", "clean_boundary": {"method": "r²SCAN", "crystal": "fcc", "sigma": 9, "disorientation_deg": 38.94, "energy_J_m2": 1.286, "excess_volume_A": 0.3, "work_of_separation_J_m2": 4.45, "roomiest_hole_radius_A": 2.12, "roomiest_hole_radius_in_the_bulk_A": 1.92, "repeat_in_coincidence_cells": 1, "found_by": "A search of 1,811 trials on interatomic potentials, ranked by the learned PET-MAD, varied the grains' slide, the boundary's number of atoms and its repeat, at the crystal's composition. r²SCAN relaxed the lowest candidates, and this is the lowest of those that ended soundly, or the simplest that ties with it."}, "in_the_perfect_crystal": [{"form": "in place of Ir", "r²SCAN": {"site_without_the_guest": {"neighbours": "12 Ir at a mean 2.72 Å", "Voronoi_volume_A3": 14.2}, "guest_off_that_site_A": 1.2, "guest_to_neighbours_A": {"Ir": [1.98, 1.98, 1.98]}, "guest_Voronoi_volume_A3": 13.6, "largest_move_of_the_host_A": 0.14, "guest_Bader_charge_e": -0.85}}, {"form": "interstitial", "r²SCAN": {"nearest_site_of_the_clean_cell_A": 1.66, "guest_to_neighbours_A": {"Ir": [1.94, 1.94, 1.94, 1.94]}, "guest_Voronoi_volume_A3": 10.7, "largest_move_of_the_host_A": 0.28, "guest_Bader_charge_e": -0.95, "above_the_lowest_eV": 0.3}}], "at_the_boundary": [{"form": "in place of Ir, on the plane (the roomiest site)", "such_places_per_nm2": 9.02, "r²SCAN": {"site_without_the_guest": {"neighbours": "10 Ir at a mean 2.68 Å", "Voronoi_volume_A3": 15.4}, "guest_off_that_site_A": 1.36, "guest_to_neighbours_A": {"Ir": [2.02, 2.02, 2.04]}, "guest_Voronoi_volume_A3": 14.9, "largest_move_of_the_host_A": 0.07, "guest_Bader_charge_e": -0.82, "segregation_energy_eV": -0.85}}, {"form": "interstitial, 0.7 Å from the plane", "such_places_per_nm2": 9.02, "r²SCAN": {"nearest_site_of_the_clean_cell_A": 1.74, "guest_to_neighbours_A": {"Ir": [1.95, 1.99, 1.99]}, "guest_Voronoi_volume_A3": 11.6, "largest_move_of_the_host_A": 0.22, "guest_Bader_charge_e": -0.89, "segregation_energy_eV": -0.74}}, {"form": "interstitial, 1.1 Å from the plane", "such_places_per_nm2": 9.02, "r²SCAN": {"nearest_site_of_the_clean_cell_A": 1.78, "guest_to_neighbours_A": {"Ir": [2.0, 2.0, 2.0, 2.24]}, "guest_Voronoi_volume_A3": 11.7, "largest_move_of_the_host_A": 0.22, "guest_Bader_charge_e": -0.92, "segregation_energy_eV": -0.69}}, {"form": "in place of Ir, 0.8 Å from the plane", "such_places_per_nm2": 9.02, "r²SCAN": {"site_without_the_guest": {"neighbours": "10 Ir at a mean 2.67 Å", "Voronoi_volume_A3": 14.9}, "guest_off_that_site_A": 1.15, "guest_to_neighbours_A": {"Ir": [2.01, 2.06, 2.06]}, "guest_Voronoi_volume_A3": 14.3, "largest_move_of_the_host_A": 0.14, "guest_Bader_charge_e": -0.86, "segregation_energy_eV": -0.68}}, {"form": "interstitial, on the plane", "such_places_per_nm2": 9.02, "r²SCAN": {"nearest_site_of_the_clean_cell_A": 1.72, "guest_to_neighbours_A": {"Ir": [1.98, 2.0, 2.0, 2.0]}, "guest_Voronoi_volume_A3": 12.2, "largest_move_of_the_host_A": 0.29, "guest_Bader_charge_e": -0.94, "segregation_energy_eV": -0.67}}, {"form": "interstitial, 0.6 Å from the plane", "such_places_per_nm2": 9.02, "r²SCAN": {"nearest_site_of_the_clean_cell_A": 1.79, "guest_to_neighbours_A": {"Ir": [1.93, 2.05, 2.07, 2.4]}, "guest_Voronoi_volume_A3": 12.0, "largest_move_of_the_host_A": 0.16, "guest_Bader_charge_e": -0.91, "segregation_energy_eV": -0.57}}, {"form": "in place of Ir, 3.2 Å from the plane (the tightest site)", "such_places_per_nm2": 9.02, "r²SCAN": {"site_without_the_guest": {"neighbours": "12 Ir at a mean 2.71 Å", "Voronoi_volume_A3": 14.0}, "guest_off_that_site_A": 1.2, "guest_to_neighbours_A": {"Ir": [1.99, 1.99, 2.0]}, "guest_Voronoi_volume_A3": 13.4, "largest_move_of_the_host_A": 0.17, "guest_Bader_charge_e": -0.86, "segregation_energy_eV": -0.21}}], "lowest_form": {"segregation_energy_eV": {"r²SCAN": -0.85, "PBEsol": -0.98, "RPBE": -0.86}, "agreement": "The methods agree on the sign. In r²SCAN, PBEsol and RPBE the boundary binds the guest. They span 0.13 eV, or 13% of the largest."}, "cohesion": {"method": "The cell is parted at the weakest cut that was found for the clean boundary (others may be as weak) by 13 Å of vacuum, with a dipole correction, and relaxed. The change in the work of separation is the guest's energy on the faces less that in its lowest form at the boundary (Rice and Wang's measure), so a positive one strengthens it and a negative one embrittles it. This is ideal brittle parting, with no plasticity, and it matters only as far as the guest gathers there. r²SCAN relaxed 3 of the potential's forms on the faces.", "lab_check": "This sort passed its lab check, of the sign of a guest's effect on cohesion in metals. Most of those measurements are loose, and the size of the change is unchecked.", "with_the_guest_in_its_lowest_form_on_or_just_under_either_face": {"form": "added, 1.3 Å beyond the outermost plane of a face", "r²SCAN": {"guest_to_neighbours_A": {"Ir": [1.9, 1.9]}, "largest_move_of_the_host_A": 0.09, "guest_Bader_charge_e": -0.79, "change_in_work_function_eV": 0.26, "segregation_energy_eV": -4.3}, "change_in_work_of_separation_eV_per_guest": {"r²SCAN": -3.46, "PBEsol": -3.68, "RPBE": -3.47}, "at_this_coverage": {"r²SCAN": {"J_m2": -0.62, "percent_of_the_clean_work": -14.0}}, "agreement": "The methods agree on the sign. In r²SCAN, PBEsol and RPBE it lowers the work of separation of the boundary. They span 0.22 eV, or 6% of the largest."}, "with_the_guest_left_where_that_cut_finds_it": {"form": "1.2 Å beyond the outermost plane of a face, with one Ir site left empty 2.8 Å away", "r²SCAN": {"site_without_the_guest": {"neighbours": "9 Ir at a mean 2.68 Å"}, "guest_off_that_site_A": 2.82, "guest_to_neighbours_A": {"Ir": [1.88, 1.89]}, "largest_move_of_the_host_A": 0.11, "guest_Bader_charge_e": -0.82, "change_in_work_function_eV": 0.19, "segregation_energy_eV": -3.57}, "change_in_work_of_separation_eV_per_guest": {"r²SCAN": -2.72, "PBEsol": -2.74, "RPBE": -2.8}, "at_this_coverage": {"r²SCAN": {"J_m2": -0.49, "percent_of_the_clean_work": -11.0}}, "agreement": "The methods agree on the sign. In r²SCAN, PBEsol and RPBE it lowers the work of this parting, which isn't the easiest. They span 0.08 eV, or 3% of the largest."}}, "structure": {"about": "The lowest form at the boundary, relaxed in r²SCAN, in Å, from the guest outwards. The boundary is normal to z.", "cell": [[5.438, 8.156, 0.0], [-5.438, 8.156, 0.0], [0.0, 0.0, 24.958]], "atoms": "O 0.00 0.00 0.00; Ir 1.38 1.38 -0.53; Ir -1.39 1.37 -0.53; Ir -0.01 0.97 1.79; Ir 0.00 -2.62 0.53; Ir 1.37 -1.24 2.46; Ir -1.38 -1.24 2.46; Ir 2.76 -0.79 -1.17; Ir -2.77 -0.79 -1.17; Ir 1.35 0.55 -3.01; Ir -1.36 0.55 -3.01; Ir 2.75 1.01 1.79; Ir -2.76 1.01 1.79; Ir 0.00 2.81 -2.39; Ir 1.36 -3.07 -1.67; Ir -1.36 -3.07 -1.68; Ir 1.36 3.34 1.17; Ir -1.37 3.34 1.17; Ir 2.71 -2.63 0.58; Ir -2.71 -2.63 0.58; Ir 0.00 -1.69 -3.59; Ir 4.07 1.42 -0.51; Ir -4.08 1.42 -0.51; Ir 0.00 0.12 4.36; Ir 2.71 2.82 -2.34; Ir -2.72 2.82 -2.34; Ir 1.35 2.38 3.70; Ir -1.36 2.38 3.70; Ir 0.00 -3.50 3.09; Ir 2.70 -1.71 -3.63; Ir -2.70 -1.71 -3.63; Ir 4.08 -1.23 2.44; Ir -4.09 -1.23 2.44; Ir 4.08 0.57 -3.03; Ir -4.09 0.57 -3.03; Ir 2.72 0.13 4.35; Ir -2.73 0.13 4.35; Ir 1.35 -4.82 1.19; Ir -1.36 -4.82 1.19; Ir 0.00 1.91 -4.94; Ir 2.71 -3.49 3.09; Ir -2.72 -3.49 3.09; Ir 1.36 5.03 -1.67; Ir -1.37 5.03 -1.68; Ir 0.00 5.51 0.58; Ir 0.00 4.65 3.07; Ir 1.36 -2.14 5.02; Ir -1.36 -2.14 5.02; Ir 1.35 -0.36 -5.56; Ir -1.36 -0.36 -5.56; Ir 0.00 -5.32 -2.38; Ir 2.72 1.92 -4.93; Ir -2.72 1.92 -4.94; Ir -1.36 -3.95 -4.26; Ir 1.35 -3.95 -4.26; Ir 1.36 4.19 -4.26; Ir -1.36 4.19 -4.26; Ir 1.36 1.49 6.28; Ir -1.36 1.49 6.28; Ir 0.00 -2.60 -6.20; Ir 0.00 3.73 5.63; Ir 4.08 -0.36 -5.56; Ir -4.08 -0.36 -5.56; Ir 0.00 -0.76 6.92; Ir 1.36 -5.77 3.72; Ir -1.36 -5.77 3.72; Ir 0.00 -4.42 5.63; Ir 2.72 -2.61 -6.20; Ir -2.72 -2.61 -6.20; Ir 2.72 3.73 5.64; Ir -2.72 3.74 5.64; Ir 0.00 -7.16 1.76; Ir 0.00 6.44 -3.64; Ir 2.72 -0.76 6.92; Ir -2.72 -0.76 6.92; Ir 0.00 7.40 -1.13; Ir 0.00 1.02 -7.46; Ir 4.07 1.49 6.28; Ir -4.08 1.49 6.28; Ir 1.36 3.31 -6.84; Ir -1.36 3.30 -6.84; Ir 1.35 6.01 5.01; Ir -1.36 6.01 5.01; Ir 0.00 -6.22 -4.94; Ir 2.72 1.02 -7.47; Ir -2.72 1.02 -7.47; Ir 1.36 -3.05 7.55; Ir -1.36 -3.05 7.55; Ir 0.00 5.55 -6.20; Ir 1.36 -1.25 -8.14; Ir -1.36 -1.25 -8.14; Ir 1.37 -4.86 -6.83; Ir -1.37 -4.86 -6.83; Ir 0.00 2.84 8.21; Ir 1.36 0.58 8.84; Ir -1.36 0.59 8.84; Ir 2.72 2.84 8.21; Ir -2.72 2.84 8.21; Ir 0.00 -8.03 4.35; Ir 4.07 -1.25 -8.13; Ir -4.08 -1.25 -8.13; Ir 1.35 5.11 7.54; Ir -1.36 5.11 7.54; Ir 0.00 -3.50 -8.74; Ir 0.00 -1.69 9.46; Ir 4.08 0.59 8.84; Ir -4.08 0.59 8.84; Ir 1.36 2.38 -9.38; Ir -1.36 2.38 -9.38; Ir 0.00 -5.31 8.21; Ir 2.71 -3.50 -8.76; Ir -2.72 -3.50 -8.76; Ir 0.00 4.65 -8.76; Ir 2.72 -1.69 9.46; Ir -2.72 -1.69 9.46; Ir 0.00 0.11 -10.04; Ir 0.00 7.39 6.91; Ir 0.00 -7.14 -7.46; Ir 2.72 0.12 -10.03; Ir -2.72 0.12 -10.03; Ir 1.36 -3.96 10.12; Ir -1.36 -3.96 10.12; Ir 0.00 1.97 10.80; Ir 1.36 -2.10 -10.72; Ir -1.36 -2.10 -10.72; Ir 1.36 4.20 10.11; Ir -1.36 4.20 10.11; Ir 1.36 -5.77 -9.38; Ir -1.36 -5.78 -9.38; Ir 2.72 1.97 10.80; Ir -2.72 1.97 10.80; Ir 1.36 -0.36 11.35; Ir -1.36 -0.36 11.35; Ir 0.00 6.47 9.46; Ir 0.00 3.72 -11.27; Ir 4.08 -0.36 11.35; Ir 1.36 1.54 -11.89; Ir -1.36 1.54 -11.89; Ir -4.08 -0.36 11.35; Ir 0.00 -4.44 -11.27; Ir 2.72 3.72 -11.27; Ir -2.72 3.72 -11.27; Ir 0.00 -2.54 11.97; Ir 1.36 6.05 -10.72; Ir -1.36 6.05 -10.72; Ir 0.00 -6.18 10.80; Ir 2.72 -2.54 11.97; Ir -2.72 -2.54 11.97; Ir 4.08 1.54 -11.89; Ir -4.08 1.54 -11.89; Ir 0.00 -8.04 -10.04; Ir 0.00 5.62 11.97"}, "run_times": ["relaxations with the learned potential PET-MAD, which propose the guest's sites, 3 runs (108 to 152 atoms): 132 to 370 s each on 16 vCPUs (AMD EPYC).", "r²SCAN relaxation, 3 runs (108 to 109 atoms): 135 to 281 s each on 8 vCPUs (AMD EPYC).", "r²SCAN single point, with a search for lower electronic states, in the DFT code, 9 runs (108 to 153 atoms): 302 to 2,560 s each on 16 vCPUs (AMD EPYC, Intel Xeon).", "r²SCAN single point, with a search for lower electronic states, in the DFT code, 4 runs (108 to 153 atoms): 45 to 83 s each on one H200.", "r²SCAN single point, with a search for lower electronic states, in the DFT code (109 atoms): 46 s on one H100.", "PBEsol stresses of the perfect crystal, for its lattice, in the DFT code (1 atoms): 5 s on 16 vCPUs (AMD EPYC).", "PBEsol single point, with a search for lower electronic states, in the DFT code, 7 runs (108 to 153 atoms): 22 to 48 s each on one H200.", "RPBE stresses of the perfect crystal, for its lattice, in the DFT code (1 atoms): 5 s on 16 vCPUs (AMD EPYC).", "RPBE single point, with a search for lower electronic states, in the DFT code, 6 runs (108 to 153 atoms): 25 to 57 s each on one H200.", "RPBE single point, with a search for lower electronic states, in the DFT code (108 atoms): 30 s on one H100.", "r²SCAN relaxation, 6 runs (152 to 153 atoms): 17 to 26 s each on one H200.", "r²SCAN relaxation, 8 runs (152 to 153 atoms): 301 to 811 s each on 16 vCPUs (AMD EPYC, Intel Xeon)."]}